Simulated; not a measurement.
{"material": "P2₁/m TaS₃(10-1) on P4₂/mnm MgF₂(110)", "family": "metals on semiconductors and insulators", "design": {"substrate": "MgF2", "film": "TaS3", "fit": 1}, "method": "One abrupt interface between two stoichiometric slabs in vacuum, at 0 K, with the film strained to the substrate. Indices are on the axes of each space group's standard setting. Each crystal was relaxed beforehand in r²SCAN+rVV10 in VASP. The learned potential PET-MAD ranked its faces and endings, and with D3 chose the arrangement, and but for magnetic metals and some other magnets set the film's thinning and inner displacements and each slab's far face, which DFT holds as they are. r²SCAN+rVV10 in our DFT code (PAW, 480 eV, dipole correction) relaxed up to 6 Å on each side of the interface, and the same atoms of each slab alone, for up to three pairs of endings. The values are those of the pair with the highest work of separation less the cost of its two cuts, which is the potential's less what the bare slabs gain in DFT. Band edges are those of the unstrained bulk crystals in HSE06, plus any spin–orbit shift from r²SCAN in VASP, lined up by the atoms' potentials in each slab's middle, and followed to the interface along any field there.", "check_against_measurements": {"summary": "The barriers were compared with published measurements on 249 pairs, whatever face was measured and with a pair's two barriers related by its measured gap, and were 0.45 eV off for electrons and 0.53 for holes (root mean square), with the largest misses on wide gaps. Their differences between two substrates under one metal beat predicting none, though for electrons only narrowly without the gaps of over 5 eV, but those between two metals on one substrate didn't: they were 0.44 eV off against 0.38, though 70% of those measured at 0.2 eV or more had the right sign. The works were compared with those of 62 pairs, mostly from liquid drops on ceramics or glass and then raised by 28% (the median by which the solid metals' calculated surface energies exceed their liquids' measured surface tensions), and were 0.76 J/m² too high on average, most of all on nitrides, SiC and diamond, and their differences were worse than predicting none (1.04 against 0.54 J/m²). The dipole is unchecked. Where two metals' barriers were calculated to differ by 0.65 eV or more, the measured difference was typically a third of that, so a ranking of metals is the calculation's, and may not hold in real contacts. The 25 electron barriers that were calculated at 0.6 eV or less, with 1.5 eV or more for holes, were 0.5 eV too low on average. About a fifth of the library was added after this comparison: most of its magnets, ordered alloys and semimetals, every crystal of over 24 atoms, and those with Pr, Nd or a noble gas. Eleven electron barriers with those metals, seven of them Cr's, were then 0.77 eV off, or 0.43 without Cr on BN, which was 2.2 eV too low. Three more were stopped unfinished.", "properties": {"electron barrier": {"bar": "missed, with an error in a change of substrate of 0.63 eV, against a bar of 0.40 and 1.31 for predicting no change", "least_change_taken_as_resolved": "0.65 eV"}, "hole barrier": {"bar": "missed, with an error in a change of substrate of 0.80 eV, against a bar of 0.40 and 1.71 for predicting no change", "least_change_taken_as_resolved": "0.8 eV"}}, "failed": {"a barrier's change between two metals on one substrate": "an error of 0.44 eV, against a bar of 0.40 and 0.38 for predicting no change", "work of separation": "an error in a change of 1.04 J/m², against a bar of 0.45 and 0.54 for predicting no change"}}, "known_limit": "Against measurements of liquid metals on crystals with a gap, this method's works of separation did worse than predicting no change. They are those of ideal, clean faces, and can be many times the measured ones, above all on diamond, SiC and nitrides.", "warnings": ["Nothing tests how far the two crystals would react in time, or whether this interface could be grown. Other faces, endings or oxygen contents can give very different values."], "substrate": {"formula": "MgF2", "space_group": "P4_2/mnm", "lattice_lengths_A": [4.586, 4.586, 3.027], "face": "(110)", "cells_in_the_ending": 1, "outer_planes_before_relaxing": "F, Mg₂F₂ at 1.3 Å, F at 2.6 Å", "on_the_relaxed_bare_face": "each element's outermost atom lies at a depth of 0.0 Å for F and 1.1 Å for Mg", "hse06_gap_eV": 9.63, "r2scan_rvv10_gap_without_spin_orbit_coupling_eV": 8.14, "spin_orbit_coupling_included": false, "bare_ionisation_energy_eV": 11.38, "bare_electron_affinity_eV": 1.75}, "film": {"formula": "TaS3", "space_group": "P2_1/m", "lattice_lengths_A": [9.538, 3.348, 14.719], "face": "(10-1)", "cells_in_the_ending": 1, "outer_planes_before_relaxing": "S, S₃ at 0.7 Å, S at 1.0 Å, S at 1.4 Å", "on_the_relaxed_bare_face": "each element's outermost atom lies at a depth of 0.0 Å for S and 1.9 Å for Ta", "note": "The lattice lengths are the unstrained crystal's, and the bare levels the strained film's.", "bare_work_function_eV": 4.94}, "fit": "2 cells of TaS₃(10-1) on 5 of MgF₂(110), with [010] along [1-10], in 98.2 Å² and 276 atoms; the film is strained by +1.2% and −3.1% in the plane and +1.1% along its normal", "values": {"electron_barrier_eV": 3.07, "hole_barrier_eV": 6.56, "work_of_separation_J_per_m2": 0.22, "shortest_distance_across_A": 2.79, "interface_dipole_eV": 0.12}, "standard_errors": {}, "definitions": {"electron_barrier_eV": "The substrate's conduction edge less the Fermi level.", "hole_barrier_eV": "The Fermi level less the substrate's valence edge.", "work_of_separation_J_per_m2": "The energy to part the interface into two relaxed slabs, with the film still strained.", "shortest_distance_across_A": "The shortest distance between an atom of the substrate and one of the film.", "interface_dipole_eV": "How far joining raises the film's levels against the substrate's, from where a common vacuum level puts them."}, "search": ["the learned potential PET-MAD, with D3's dispersion, relaxed 32 placings, and has a work of separation of 0.25 J/m² for this one", "MgF₂ ends, before relaxing and in one cell of its face, in F, Mg₂F₂ at 1.3 Å, F at 2.6 Å", "TaS₃ ends, before relaxing and in one cell of its face, in S, S₃ at 0.7 Å, S at 1.0 Å, S at 1.4 Å"], "other_endings": [], "bonding": "shortest distance across 2.79 Å (S–F, the film's atom first); contacts within 1.17 times their covalent radii and 0.7 Å of both atoms' shortest: none", "structure": {"cell_A": [[0.0, 6.486, 0.0], [-15.133, 0.0, 0.0], [0.0, 0.0, 50.4]], "symbols": "F Mg Mg F F F F Mg Mg F F F F Mg Mg F F F F Mg Mg F F F F Mg Mg F F F F Mg Mg F F F F Mg Mg F F F F Mg Mg F F F F Mg Mg F F F F Mg Mg F F F F Mg Mg F F F F Mg Mg F F F F Mg Mg F F F F Mg Mg F F F F Mg Mg F F F F Mg Mg F F F F Mg Mg F F F F Mg Mg F F F F Mg Mg F F F F Mg Mg F F F F Mg Mg F F F F Mg Mg F F F F Mg Mg F F F F Mg Mg F F F F Mg Mg F F F F Mg Mg F F F F Mg Mg F F F F Mg Mg F F F F Mg Mg F F F F Mg Mg F F F S S S S S S Ta Ta Ta S S S S S S Ta Ta Ta S S S S S S S S S S S S Ta Ta Ta S S S S S S Ta Ta Ta S S S S S S S S S S S S Ta Ta Ta S S S S S S Ta Ta Ta S S S S S S S S S S S S Ta Ta Ta S S S S S S Ta Ta Ta S S S S S S", "substrate_atoms": 180, "positions_from_the_learned_potential_A": [[-12.11, 0.01, 6.54], [-12.1, 3.24, 7.95], [-10.6, 0.0, 7.69], [-10.59, 2.02, 7.74], [-10.59, 4.47, 7.73], [-12.11, 6.48, 9.1], [-12.11, 3.25, 9.85], [-12.11, 0.0, 11.07], [-10.59, 3.24, 11.15], [-10.59, 5.2, 11.11], [-10.59, 1.29, 11.1], [-12.11, 3.24, 12.4], [-12.11, 0.0, 13.08], [-12.11, 3.24, 14.36], [-10.59, 0.0, 14.36], [-10.59, 1.96, 14.36], [-10.59, 4.52, 14.36], [-12.11, 0.0, 15.64], [-12.11, 3.24, 16.33], [-12.11, 0.0, 17.61], [-10.59, 3.24, 17.61], [-10.59, 5.21, 17.61], [-10.59, 1.28, 17.61], [-12.11, 3.24, 18.89], [-12.11, 0.0, 19.57], [-12.11, 3.24, 20.89], [-10.59, 6.49, 20.82], [-10.6, 1.95, 20.88], [-10.6, 4.53, 20.88], [-12.11, 6.48, 22.13], [-12.12, 3.24, 22.87], [-12.11, 6.49, 24.03], [-10.59, 3.25, 24.25], [-10.6, 5.26, 24.25], [-10.6, 1.23, 24.26], [-12.1, 3.26, 25.43], [-9.08, 0.01, 6.54], [-9.08, 3.24, 7.95], [-7.57, 0.0, 7.69], [-7.56, 2.02, 7.74], [-7.56, 4.47, 7.73], [-9.08, 6.48, 9.1], [-9.08, 3.25, 9.85], [-9.08, 0.0, 11.07], [-7.57, 3.24, 11.15], [-7.57, 5.2, 11.11], [-7.57, 1.29, 11.1], [-9.08, 3.24, 12.4], [-9.08, 0.0, 13.08], [-9.08, 3.24, 14.36], [-7.57, 0.0, 14.36], [-7.57, 1.96, 14.36], [-7.57, 4.52, 14.36], [-9.08, 0.0, 15.64], [-9.08, 3.24, 16.33], [-9.08, 0.0, 17.61], [-7.57, 3.24, 17.61], [-7.57, 5.21, 17.61], [-7.57, 1.28, 17.61], [-9.08, 3.24, 18.89], [-9.08, 0.0, 19.57], [-9.08, 3.24, 20.89], [-7.57, 6.49, 20.83], [-7.57, 1.95, 20.87], [-7.57, 4.53, 20.87], [-9.09, 0.0, 22.13], [-9.08, 3.23, 22.87], [-9.08, 0.0, 24.05], [-7.56, 3.25, 24.26], [-7.57, 5.26, 24.24], [-7.57, 1.23, 24.26], [-9.09, 3.27, 25.41], [-6.06, 0.01, 6.54], [-6.05, 3.24, 7.95], [-4.54, 0.0, 7.69], [-4.54, 2.02, 7.74], [-4.54, 4.47, 7.73], [-6.06, 6.48, 9.1], [-6.05, 3.25, 9.85], [-6.05, 0.0, 11.07], [-4.54, 3.24, 11.15], [-4.54, 5.2, 11.11], [-4.54, 1.29, 11.1], [-6.05, 3.24, 12.4], [-6.05, 0.0, 13.08], [-6.05, 3.24, 14.36], [-4.54, 0.0, 14.36], [-4.54, 1.96, 14.36], [-4.54, 4.52, 14.36], [-6.05, 0.0, 15.64], [-6.05, 3.24, 16.33], [-6.05, 0.0, 17.61], [-4.54, 3.24, 17.61], [-4.54, 5.21, 17.61], [-4.54, 1.28, 17.61], [-6.05, 3.24, 18.89], [-6.05, 0.0, 19.57], [-6.06, 3.24, 20.88], [-4.55, 6.48, 20.82], [-4.54, 1.95, 20.87], [-4.55, 4.53, 20.86], [-6.05, 6.49, 22.14], [-6.06, 3.24, 22.86], [-6.06, 6.48, 24.07], [-4.55, 3.24, 24.23], [-4.53, 5.26, 24.24], [-4.54, 1.23, 24.24], [-6.04, 3.26, 25.4], [-3.03, 0.01, 6.54], [-3.02, 3.24, 7.95], [-1.52, 0.0, 7.69], [-1.51, 2.02, 7.74], [-1.51, 4.47, 7.73], [-3.03, 6.48, 9.1], [-3.03, 3.25, 9.85], [-3.03, 0.0, 11.07], [-1.51, 3.24, 11.15], [-1.51, 5.2, 11.11], [-1.51, 1.29, 11.1], [-3.03, 3.24, 12.4], [-3.03, 0.0, 13.08], [-3.03, 3.24, 14.36], [-1.51, 0.0, 14.36], [-1.51, 1.96, 14.36], [-1.51, 4.52, 14.36], [-3.03, 0.0, 15.64], [-3.03, 3.24, 16.33], [-3.03, 0.0, 17.61], [-1.51, 3.24, 17.61], [-1.51, 5.21, 17.61], [-1.51, 1.28, 17.61], [-3.03, 3.24, 18.89], [-3.03, 0.0, 19.57], [-3.03, 3.24, 20.88], [-1.51, 6.49, 20.81], [-1.51, 1.96, 20.88], [-1.51, 4.53, 20.87], [-3.03, 6.48, 22.11], [-3.03, 3.25, 22.85], [-3.03, 6.49, 24.01], [-1.51, 3.24, 24.21], [-1.51, 5.26, 24.22], [-1.51, 1.23, 24.17], [-3.03, 3.22, 25.38], [-0.0, 0.01, 6.54], [-15.13, 3.24, 7.95], [-13.62, 0.0, 7.69], [-13.62, 2.02, 7.74], [-13.62, 4.47, 7.73], [-0.0, 6.48, 9.1], [-0.0, 3.25, 9.85], [-15.13, 0.0, 11.07], [-13.62, 3.24, 11.15], [-13.62, 5.2, 11.11], [-13.62, 1.29, 11.1], [0.0, 3.24, 12.4], [0.0, 0.0, 13.08], [0.0, 3.24, 14.36], [-13.62, 0.0, 14.36], [-13.62, 1.96, 14.36], [-13.62, 4.52, 14.36], [0.0, 0.0, 15.64], [0.0, 3.24, 16.33], [0.0, 0.0, 17.61], [-13.62, 3.24, 17.61], [-13.62, 5.21, 17.61], [-13.62, 1.28, 17.61], [0.0, 3.24, 18.89], [0.0, 0.0, 19.57], [-15.13, 3.24, 20.88], [-13.62, 6.49, 20.81], [-13.62, 1.95, 20.88], [-13.62, 4.53, 20.87], [-15.12, 6.48, 22.11], [-15.11, 3.26, 22.87], [-0.0, 0.01, 24.01], [-13.62, 3.24, 24.28], [-13.63, 5.26, 24.27], [-13.62, 1.23, 24.25], [-0.01, 3.21, 25.43], [-5.83, 6.28, 43.86], [-0.31, 1.41, 43.17], [-12.56, 1.41, 43.12], [-3.18, 1.41, 43.03], [-10.48, 1.41, 42.84], [-7.38, 6.28, 42.49], [-5.54, 1.41, 41.97], [-1.63, 6.28, 41.93], [-11.71, 6.28, 41.39], [-14.2, 6.28, 40.74], [-4.26, 6.28, 40.63], [-9.39, 6.28, 40.28], [-1.58, 1.41, 40.02], [-6.72, 1.41, 39.67], [-11.89, 1.41, 39.55], [-14.38, 1.41, 38.89], [-9.34, 1.42, 38.38], [-5.44, 6.28, 38.33], [-3.6, 1.41, 37.82], [-0.46, 6.27, 37.44], [-7.79, 6.29, 37.26], [-13.52, 6.28, 37.18], [-10.65, 6.27, 37.12], [-5.16, 1.43, 36.45], [-2.49, 6.27, 34.79], [-12.12, 1.42, 34.12], [-9.28, 1.43, 34.07], [-14.99, 1.41, 33.98], [-7.19, 1.42, 33.81], [-4.05, 6.28, 33.43], [-2.21, 1.41, 32.92], [-13.44, 6.29, 32.86], [-8.41, 6.29, 32.36], [-10.9, 6.28, 31.69], [-0.93, 6.28, 31.59], [-6.09, 6.29, 31.2], [-13.4, 1.42, 30.97], [-3.39, 1.42, 30.62], [-8.6, 1.42, 30.51], [-11.08, 1.42, 29.85], [-6.02, 1.43, 29.3], [-2.11, 6.29, 29.29], [-0.27, 1.42, 28.77], [-12.3, 6.29, 28.36], [-4.46, 6.29, 28.2], [-10.21, 6.28, 28.13], [-7.33, 6.29, 28.02], [-1.84, 1.43, 27.42], [-5.83, 3.04, 43.86], [-0.31, 4.66, 43.17], [-12.56, 4.66, 43.12], [-3.18, 4.66, 43.03], [-10.48, 4.65, 42.84], [-7.38, 3.03, 42.49], [-5.54, 4.66, 41.97], [-1.63, 3.04, 41.93], [-11.71, 3.03, 41.39], [-14.2, 3.03, 40.74], [-4.26, 3.03, 40.63], [-9.39, 3.04, 40.28], [-1.58, 4.66, 40.02], [-6.72, 4.66, 39.67], [-11.89, 4.66, 39.55], [-14.38, 4.65, 38.89], [-9.34, 4.66, 38.38], [-5.44, 3.04, 38.33], [-3.6, 4.65, 37.82], [-0.46, 3.03, 37.44], [-7.79, 3.04, 37.26], [-13.52, 3.03, 37.18], [-10.65, 3.03, 37.12], [-5.16, 4.67, 36.45], [-2.49, 3.03, 34.79], [-12.12, 4.67, 34.12], [-9.28, 4.68, 34.07], [-14.99, 4.65, 33.98], [-7.19, 4.66, 33.81], [-4.05, 3.04, 33.43], [-2.21, 4.66, 32.92], [-13.44, 3.04, 32.86], [-8.41, 3.04, 32.36], [-10.9, 3.04, 31.7], [-0.93, 3.04, 31.58], [-6.09, 3.05, 31.22], [-13.4, 4.67, 30.97], [-3.39, 4.66, 30.62], [-8.59, 4.66, 30.51], [-11.08, 4.66, 29.85], [-6.03, 4.66, 29.3], [-2.11, 3.05, 29.29], [-0.26, 4.68, 28.79], [-12.33, 3.04, 28.44], [-4.46, 3.04, 28.24], [-10.26, 3.03, 28.14], [-7.37, 3.04, 28.11], [-1.82, 4.67, 27.43]], "relaxed_positions_A": [[-12.11, 0.01, 6.54], [-12.1, 3.24, 7.95], [-10.6, 0.0, 7.69], [-10.59, 2.02, 7.74], [-10.59, 4.47, 7.73], [-12.11, 6.48, 9.1], [-12.11, 3.25, 9.85], [-12.11, 0.0, 11.07], [-10.59, 3.24, 11.15], [-10.59, 5.2, 11.11], [-10.59, 1.29, 11.1], [-12.11, 3.24, 12.4], [-12.11, 0.0, 13.08], [-12.11, 3.24, 14.36], [-10.59, 0.0, 14.36], [-10.59, 1.96, 14.36], [-10.59, 4.52, 14.36], [-12.11, 0.0, 15.64], [-12.11, 3.24, 16.33], [-12.11, 0.0, 17.61], [-10.59, 3.24, 17.61], [-10.59, 5.21, 17.61], [-10.59, 1.28, 17.61], [-12.11, 3.24, 18.89], [-12.11, 0.0, 19.57], [-12.11, 3.24, 20.9], [-10.59, 6.49, 20.83], [-10.6, 1.96, 20.86], [-10.59, 4.53, 20.87], [-12.11, 6.49, 22.13], [-12.11, 3.24, 22.87], [-12.11, 6.48, 24.05], [-10.59, 3.25, 24.26], [-10.6, 5.26, 24.23], [-10.6, 1.23, 24.26], [-12.1, 3.26, 25.42], [-9.08, 0.01, 6.54], [-9.08, 3.24, 7.95], [-7.57, 0.0, 7.69], [-7.56, 2.02, 7.74], [-7.56, 4.47, 7.73], [-9.08, 6.48, 9.1], [-9.08, 3.25, 9.85], [-9.08, 0.0, 11.07], [-7.57, 3.24, 11.15], [-7.57, 5.2, 11.11], [-7.57, 1.29, 11.1], [-9.08, 3.24, 12.4], [-9.08, 0.0, 13.08], [-9.08, 3.24, 14.36], [-7.57, 0.0, 14.36], [-7.57, 1.96, 14.36], [-7.57, 4.52, 14.36], [-9.08, 0.0, 15.64], [-9.08, 3.24, 16.33], [-9.08, 0.0, 17.61], [-7.57, 3.24, 17.61], [-7.57, 5.21, 17.61], [-7.57, 1.28, 17.61], [-9.08, 3.24, 18.89], [-9.08, 0.0, 19.57], [-9.08, 3.24, 20.89], [-7.57, 6.49, 20.84], [-7.57, 1.96, 20.86], [-7.57, 4.53, 20.86], [-9.09, 0.01, 22.14], [-9.08, 3.23, 22.86], [-9.08, 0.0, 24.06], [-7.56, 3.24, 24.27], [-7.57, 5.25, 24.22], [-7.57, 1.23, 24.25], [-9.08, 3.26, 25.41], [-6.06, 0.01, 6.54], [-6.05, 3.24, 7.95], [-4.54, 0.0, 7.69], [-4.54, 2.02, 7.74], [-4.54, 4.47, 7.73], [-6.06, 6.48, 9.1], [-6.05, 3.25, 9.85], [-6.05, 0.0, 11.07], [-4.54, 3.24, 11.15], [-4.54, 5.2, 11.11], [-4.54, 1.29, 11.1], [-6.05, 3.24, 12.4], [-6.05, 0.0, 13.08], [-6.05, 3.24, 14.36], [-4.54, 0.0, 14.36], [-4.54, 1.96, 14.36], [-4.54, 4.52, 14.36], [-6.05, 0.0, 15.64], [-6.05, 3.24, 16.33], [-6.05, 0.0, 17.61], [-4.54, 3.24, 17.61], [-4.54, 5.21, 17.61], [-4.54, 1.28, 17.61], [-6.05, 3.24, 18.89], [-6.05, 0.0, 19.57], [-6.06, 3.24, 20.89], [-4.55, 6.49, 20.83], [-4.54, 1.96, 20.86], [-4.54, 4.53, 20.86], [-6.05, 6.49, 22.14], [-6.06, 3.24, 22.85], [-6.05, 6.48, 24.08], [-4.55, 3.24, 24.24], [-4.52, 5.26, 24.23], [-4.54, 1.23, 24.22], [-6.04, 3.27, 25.38], [-3.03, 0.01, 6.54], [-3.02, 3.24, 7.95], [-1.52, 0.0, 7.69], [-1.51, 2.02, 7.74], [-1.51, 4.47, 7.73], [-3.03, 6.48, 9.1], [-3.03, 3.25, 9.85], [-3.03, 0.0, 11.07], [-1.51, 3.24, 11.15], [-1.51, 5.2, 11.11], [-1.51, 1.29, 11.1], [-3.03, 3.24, 12.4], [-3.03, 0.0, 13.08], [-3.03, 3.24, 14.36], [-1.51, 0.0, 14.36], [-1.51, 1.96, 14.36], [-1.51, 4.52, 14.36], [-3.03, 0.0, 15.64], [-3.03, 3.24, 16.33], [-3.03, 0.0, 17.61], [-1.51, 3.24, 17.61], [-1.51, 5.21, 17.61], [-1.51, 1.28, 17.61], [-3.03, 3.24, 18.89], [-3.03, 0.0, 19.57], [-3.03, 3.24, 20.88], [-1.51, 6.49, 20.82], [-1.51, 1.96, 20.87], [-1.51, 4.53, 20.86], [-3.03, 6.48, 22.12], [-3.02, 3.25, 22.84], [-3.03, 6.49, 24.03], [-1.5, 3.24, 24.22], [-1.51, 5.26, 24.22], [-1.51, 1.23, 24.16], [-3.02, 3.21, 25.37], [-0.0, 0.01, 6.54], [-15.13, 3.24, 7.95], [-13.62, 0.0, 7.69], [-13.62, 2.02, 7.74], [-13.62, 4.47, 7.73], [-0.0, 6.48, 9.1], [-0.0, 3.25, 9.85], [-15.13, 0.0, 11.07], [-13.62, 3.24, 11.15], [-13.62, 5.2, 11.11], [-13.62, 1.29, 11.1], [0.0, 3.24, 12.4], [0.0, 0.0, 13.08], [0.0, 3.24, 14.36], [-13.62, 0.0, 14.36], [-13.62, 1.96, 14.36], [-13.62, 4.52, 14.36], [0.0, 0.0, 15.64], [0.0, 3.24, 16.33], [0.0, 0.0, 17.61], [-13.62, 3.24, 17.61], [-13.62, 5.21, 17.61], [-13.62, 1.28, 17.61], [0.0, 3.24, 18.89], [0.0, 0.0, 19.57], [-15.13, 3.24, 20.89], [-13.62, 6.49, 20.82], [-13.62, 1.96, 20.86], [-13.62, 4.53, 20.86], [-15.12, 6.48, 22.12], [-15.12, 3.25, 22.86], [0.0, 0.0, 24.03], [-13.62, 3.24, 24.28], [-13.63, 5.26, 24.26], [-13.62, 1.23, 24.25], [-0.01, 3.21, 25.42], [-5.82, 6.28, 43.87], [-0.3, 1.42, 43.18], [-12.56, 1.42, 43.13], [-3.18, 1.42, 43.04], [-10.48, 1.41, 42.85], [-7.38, 6.28, 42.5], [-5.54, 1.42, 41.98], [-1.63, 6.28, 41.94], [-11.71, 6.28, 41.4], [-14.2, 6.28, 40.75], [-4.26, 6.28, 40.64], [-9.38, 6.28, 40.29], [-1.57, 1.42, 40.03], [-6.72, 1.42, 39.68], [-11.88, 1.41, 39.56], [-14.37, 1.41, 38.9], [-9.34, 1.42, 38.39], [-5.44, 6.28, 38.34], [-3.6, 1.41, 37.83], [-0.46, 6.27, 37.45], [-7.79, 6.29, 37.27], [-13.52, 6.28, 37.19], [-10.65, 6.27, 37.13], [-5.16, 1.43, 36.46], [-2.49, 6.27, 34.8], [-12.12, 1.42, 34.13], [-9.27, 1.44, 34.08], [-14.98, 1.41, 34.0], [-7.19, 1.42, 33.82], [-4.05, 6.28, 33.44], [-2.2, 1.41, 32.93], [-13.44, 6.29, 32.87], [-8.41, 6.29, 32.37], [-10.9, 6.29, 31.7], [-0.92, 6.28, 31.59], [-6.07, 6.29, 31.24], [-13.41, 1.42, 30.97], [-3.41, 1.43, 30.64], [-8.58, 1.43, 30.51], [-11.08, 1.42, 29.84], [-6.03, 1.43, 29.34], [-2.12, 6.29, 29.3], [-0.28, 1.42, 28.76], [-12.3, 6.29, 28.37], [-4.48, 6.29, 28.22], [-10.2, 6.29, 28.13], [-7.35, 6.29, 28.06], [-1.86, 1.42, 27.42], [-5.82, 3.04, 43.87], [-0.3, 4.66, 43.18], [-12.56, 4.66, 43.13], [-3.18, 4.66, 43.04], [-10.48, 4.66, 42.85], [-7.38, 3.04, 42.5], [-5.54, 4.66, 41.98], [-1.63, 3.04, 41.94], [-11.71, 3.04, 41.4], [-14.2, 3.04, 40.75], [-4.26, 3.04, 40.64], [-9.38, 3.04, 40.29], [-1.57, 4.66, 40.03], [-6.72, 4.66, 39.68], [-11.88, 4.66, 39.56], [-14.37, 4.66, 38.9], [-9.34, 4.66, 38.39], [-5.44, 3.04, 38.34], [-3.6, 4.66, 37.83], [-0.46, 3.03, 37.45], [-7.79, 3.05, 37.27], [-13.52, 3.04, 37.19], [-10.65, 3.03, 37.13], [-5.16, 4.67, 36.46], [-2.49, 3.03, 34.8], [-12.12, 4.67, 34.13], [-9.27, 4.68, 34.08], [-14.98, 4.66, 34.0], [-7.19, 4.66, 33.82], [-4.05, 3.04, 33.44], [-2.2, 4.66, 32.93], [-13.44, 3.04, 32.87], [-8.41, 3.05, 32.37], [-10.91, 3.04, 31.71], [-0.92, 3.04, 31.59], [-6.07, 3.05, 31.26], [-13.4, 4.67, 30.97], [-3.41, 4.66, 30.64], [-8.58, 4.66, 30.51], [-11.07, 4.66, 29.84], [-6.04, 4.65, 29.34], [-2.12, 3.05, 29.29], [-0.28, 4.68, 28.77], [-12.32, 3.04, 28.42], [-4.49, 3.04, 28.24], [-10.25, 3.04, 28.13], [-7.37, 3.04, 28.12], [-1.85, 4.68, 27.43]], "largest_force_eV_per_A": 0.073}, "run_times": ["structure search with the learned potential PET-MAD and D3 (276 atoms): 547 s on 16 vCPUs (AMD EPYC).", "r²SCAN+rVV10 potentials and edges of a bulk crystal in our DFT code (6 atoms): 3 s on 16 vCPUs (AMD EPYC).", "HSE06 band edges of a bulk crystal in our DFT code (6 atoms): 5 s on 16 vCPUs (Intel Xeon).", "r²SCAN+rVV10 relaxation of a slab in our DFT code, 3 runs (96 to 276 atoms): 94 to 1,501 s each on 16 vCPUs (Intel Xeon).", "r²SCAN+rVV10 single point of a slab in our DFT code (276 atoms): 243 s on 60 vCPUs (AMD EPYC).", "r²SCAN+rVV10 single point of a slab in our DFT code, 2 runs (96 to 180 atoms): 64 to 165 s each on 16 vCPUs (Intel Xeon)."]}